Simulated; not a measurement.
{"film": "amorphous In–Ga–Sn–Zn oxide (In:Ga:Sn:Zn = 2:1:1:2)", "defect": "an oxygen vacancy", "series": "Oxygen vacancies in amorphous In–Ga–Sn–Zn oxide (In:Ga:Sn:Zn = 2:1:1:2), from site to site", "method": "Plane-wave PAW DFT in our DFT code, at the one k-point (¼, ¼, ¼) and at the film's own fixed lattice. r²SCAN found the structures, with the middle of a smooth cutoff at 330 eV in the searches and then at 540 eV. HSE06, DD-PBE0 and HISS are single points at those structures, at 510 eV. DD-PBE0 has 1/ε∞ = 0.259 of exact exchange, by the film's calculated ε∞, and HISS is a double range-separated hybrid. An even number of electrons was relaxed without spin, and then tested for a lower magnetic state in r²SCAN, but in the hybrids only at saddles with a narrow gap. \"HSE06, relaxed\" is no single point, but has each structure converged again in HSE06. At each charge DFT relaxed starting structures about the site, and for a full shell that stayed there a learned potential proposed more. The lowest form at the site was taken, which needn't be the lowest in the cell. Where hops were searched, it then settled, step by step, into any lower minimum that it reaches with its electrons kept, either over less than 0.2 eV or, if that minimum is no hop away, by a way no higher than its lowest hop. Values are for the settled form unless they say otherwise. A vacancy lies at that O site of the perfect film which is left over when all O are matched to those by the least movement, so it can move while trapped electrons stay on some of the same metals. An ionised one often settles at another site, and its main level then includes that move. Annealing, which wasn't done, would let an ionised one find lower sites and the glass close up further about it, and so raise its levels. Where no other start held two electrons, some moved metals or an O by 1 to 3 Å to make room for them, and how fast such a form arises is unknown. A hop moves an O or H by over 1.5 Å to another site, or changes what an H is bonded to. It keeps any trapped electrons at every minimum and saddle on its way, and in r²SCAN has a barrier back of at least 0.15 eV. Its barrier is r²SCAN's highest saddle over the start, with no zero-point energy or correction for images. Where it has several, those within 0.1 eV of that one were tested too, and some lower ones, as where its prefactor is large. Its rate adds the waiting time over any of them that lengthens the wait by a quarter or more in some method. An untested one may still be the slowest. A rate is along that one way, and counts no time in any minimum but the start. A hop's end may fall further. A single hop may be undone, so these aren't the activation energies of diffusion. Climbing-image nudged elastic bands (NEBs) ran towards the likeliest neighbouring minima. A saddle was sought at each hump, and any that converged was relaxed down both sides, until saddles, or NEBs with no hump, joined the two ends, or a few rounds had run. The lowest hops found are given, with each sort of end in turn. Rates are from harmonic transition-state theory with quantum modes and no thermal expansion, times Skodje and Truhlar's tunnelling factor for a parabolic barrier. A prefactor is one saddle's rate divided by exp(−barrier/kT), so it includes the zero-point energy, which the barrier leaves out. Every method's rate has r²SCAN's prefactor, in which any other mode within 15 cm⁻¹ of zero counts as 15. The modes are the whole cell's, at the lower cutoff. Structures and charges are r²SCAN's. A metal counts as bonded to O and to H within 2.65 and 2.45 Å for In, 2.35 and 2.2 Å for Ga, 2.6 and 2.35 Å for Sn and 2.5 and 2.25 Å for Zn. A bond to O is broken or made if it passes that by 0.15 Å on both sides. Coordinates are in Å from the O, the vacant site, the H or the middle of two H.", "film's_making": "The film is modelled by 6 cubic and periodic cells of 145 atoms, with no surface and no hydrogen of their own. They're fully oxidised (In at +3, Ga at +3, Sn at +4, Zn at +2), so no cation dopes them, and they have no carriers. A learned potential cooled each from a melt, at 30 K/ps from 1,900 to 700 K, at no pressure. Its cations began mixed at random, and cells so small can't show whether they would separate. 1 more of this film's cells was dropped for beginning to crystallise. r²SCAN relaxed the cells to zero pressure, though a cube keeps a shear stress, mostly of 1 to 2 GPa, and aged them: it put a vacancy (neutral, and +2) or a proton at each O, or a hydride beside each metal atom, relaxed, undid that and relaxed again, and kept forms that were over 0.04 eV lower with no O–O or metal–metal bond. A wider search can still find lower ones. A sputtered or ALD film isn't made so, and its structure may differ.", "known_errors": "A random sample of defects was repeated, across some tens of amorphous oxides of In or Sn with various other cations. At the same structures, 55 r²SCAN barriers differed in VASP by 0.04 eV (root mean square; 5% of their mean). Against the RPA at the same structures, 227 barriers differed by 14% of their mean in r²SCAN, 8% in HSE06, 7% in DD-PBE0 and 18% in HISS (root mean squares). On average r²SCAN's were 7% lower, and HISS's 7% higher. The following tests are of the same methods in amorphous In–Ga–Zn oxides, and not in this film. At 34 sites r²SCAN's search was repeated with twice the effort and another seed. Of their 50 lowest barriers, 37 stayed within 0.05 eV. The rest moved by a median of 24%, and three several-fold, mostly as the defect began in another form. At the full cutoff and with opposite finite differences, 12 hops' r²SCAN prefactors moved by 0.08 of a decade (root mean square; 20%), but the harmonic approximation itself wasn't tested. Converged again in cells eight times as large, in r²SCAN at the lower cutoff, 61 barriers moved by 0.10 eV (root mean square; 12% of their mean), and most where the defect rearranges the film widely. Nine more had saddles whose filled level lay over r²SCAN's conduction edge or within 0.3 eV of it, and at least four of those ionised. Even with their electrons kept at the defect, the nine fell by 25% on average (17% in HSE06 at those structures), and two by over 75%. ", "lab_check": "Nothing that this method gives for defects in this film has been checked against measurements. Against six measured amorphous oxides with Sn or Mg, HSE06's gaps were on average 31% too narrow, and HISS's and DD-PBE0's 12 and 15% off (root mean squares). What follows is of the same method in oxides of In, Ga and Zn alone. We found no measured barrier or rate that is known to be this defect's, so these values are unchecked. Models of films' anneals and transistors' drift that were built on like calculations have missed their tests against measurements.", "cell": {"atoms": "In20 Ga10 Sn10 Zn20 O85", "side_Å": 12.06, "film's_density_g/cm³": 6.36}, "site": "cell 2, site 144 (In3), an O that was chosen at random, apart from its cell's others", "charges": [{"charge": "+2", "start": {"vacant_O_site_in_the_perfect_film": {"its_metals_(and_how_many_O_each_has)": "In at 2.07 Å (6 O), In at 2.07 Å (5 O), In at 2.09 Å (5 O)", "Bader_charge_e": -1.28, "electron's_potential_energy_over_the_mean_at_O_eV": 0.16}}, "search": "13 relaxations at neighbouring places, 20 NEBs and 25 saddles", "hops": [{"hop": "the vacancy moves", "saddles_on_the_way": 1, "film's_change": {"furthest_move": "O by 2.33 Å", "move_over_0.5_Å": "3 O and 3 Zn", "bonds_broken": "2 In–O, 2 Sn–O and 4 Zn–O", "bonds_made": "2 In–O and 3 Zn–O"}, "saddle": {"its_unstable_mode_moves_most": "O", "moving_O's_metals": "In at 2.01 Å (4 O), In at 2.09 Å (5 O)", "atoms_within_3.5_Å_of_the_moving_O_xyz": "O 0.00 0.00 0.00; In 1.50 -1.04 -0.84; In -1.00 0.33 1.81; O -2.77 0.27 0.65; Sn -2.53 -1.50 -0.26; O 0.14 1.17 -2.77; O -1.53 -2.24 1.32; In 2.07 1.74 1.38; O 1.52 -2.65 0.57; O 1.48 2.80 -0.30; O 0.32 1.83 2.65; O -0.03 -0.98 3.18; Sn -1.73 0.54 -2.80; Zn 1.67 -1.82 2.39", "imaginary_wavenumber_cm⁻¹": 165}, "end": {"metals_about_the_emptied_site": "InSn2Zn"}, "end_over_the_start_eV": {"r²SCAN": 0.12, "HSE06": 0.03, "DD-PBE0": 0.02, "HISS": -0.11, "HSE06, relaxed": 0.06}, "barrier_eV": {"r²SCAN": 0.74, "HSE06": 0.72, "DD-PBE0": 0.72, "HISS": 0.7, "HSE06, relaxed": 0.75}, "barrier's_range_across_methods": {"eV": 0.04, "percent_of_their_mean": 6}, "zero-point_change_eV": 0.04, "rates": {"100 °C": {"prefactor_THz": 0.071, "log10_of_the_rate_per_second": {"r²SCAN": 0.8, "HSE06": 1.1, "DD-PBE0": 1.1, "HISS": 1.4, "HSE06, relaxed": 0.8}, "range_in_decades": 0.6}, "250 °C": {"prefactor_THz": 0.081, "log10_of_the_rate_per_second": {"r²SCAN": 3.8, "HSE06": 4.0, "DD-PBE0": 4.0, "HISS": 4.1, "HSE06, relaxed": 3.7}, "range_in_decades": 0.4}, "400 °C": {"prefactor_THz": 0.086, "log10_of_the_rate_per_second": {"r²SCAN": 5.4, "HSE06": 5.5, "DD-PBE0": 5.5, "HISS": 5.7, "HSE06, relaxed": 5.4}, "range_in_decades": 0.3}}}, {"hop": "the vacancy moves", "saddles_on_the_way": 1, "film's_change": {"furthest_move": "O by 2.84 Å", "move_over_0.5_Å": "7 O and 3 Zn", "bonds_broken": "3 In–O, 1 Ga–O, 1 Sn–O and 6 Zn–O", "bonds_made": "4 In–O and 7 Zn–O"}, "saddle": {"its_unstable_mode_moves_most": "O", "moving_O's_metals": "In at 2.02 Å (5 O), In at 2.09 Å (6 O), Zn at 2.50 Å (6 O)", "atoms_within_3.5_Å_of_the_moving_O_xyz": "O 0.00 0.00 0.00; In -1.14 -1.24 -1.10; In -0.23 1.78 1.07; Zn -0.51 -1.40 2.01; O 1.87 1.54 0.96; Ga 2.75 0.36 -0.19; O -0.84 -2.64 0.52; O 0.24 0.33 2.82; O -0.75 3.01 -0.57; O -0.37 -0.99 -2.99; O 1.45 -1.98 2.09; Zn -0.07 2.28 -2.35; O -3.06 -0.42 -1.16; Zn 1.55 -1.27 -2.81", "imaginary_wavenumber_cm⁻¹": 144}, "end": {"metals_about_the_emptied_site": "In2Zn3"}, "end_over_the_start_eV": {"r²SCAN": -0.83, "HSE06": -0.98, "DD-PBE0": -0.99, "HISS": -1.2, "HSE06, relaxed": -0.96}, "barrier_eV": {"r²SCAN": 0.82, "HSE06": 0.76, "DD-PBE0": 0.76, "HISS": 0.68, "HSE06, relaxed": 0.78}, "barrier's_range_across_methods": {"eV": 0.14, "percent_of_their_mean": 19}, "zero-point_change_eV": 0.01, "rates": {"100 °C": {"prefactor_THz": 1.2, "log10_of_the_rate_per_second": {"r²SCAN": 1.0, "HSE06": 1.8, "DD-PBE0": 1.9, "HISS": 2.9, "HSE06, relaxed": 1.5}, "range_in_decades": 2.0}, "250 °C": {"prefactor_THz": 1.3, "log10_of_the_rate_per_second": {"r²SCAN": 4.2, "HSE06": 4.8, "DD-PBE0": 4.8, "HISS": 5.6, "HSE06, relaxed": 4.6}, "range_in_decades": 1.4}, "400 °C": {"prefactor_THz": 1.4, "log10_of_the_rate_per_second": {"r²SCAN": 6.0, "HSE06": 6.4, "DD-PBE0": 6.5, "HISS": 7.1, "HSE06, relaxed": 6.3}, "range_in_decades": 1.1}}}, {"hop": "the vacancy moves", "saddles_on_the_way": 2, "film's_change": {"furthest_move": "O by 2.22 Å", "move_over_0.5_Å": "5 O, 4 Zn and 1 In", "bonds_broken": "5 In–O, 1 Ga–O, 2 Sn–O and 4 Zn–O", "bonds_made": "5 In–O, 1 Ga–O and 6 Zn–O"}, "saddle": {"its_unstable_mode_moves_most": "O", "moving_O's_metals": "Zn at 1.96 Å (5 O), In at 2.06 Å (6 O), Sn at 2.09 Å (5 O)", "atoms_within_3.5_Å_of_the_moving_O_xyz": "O 0.00 0.00 0.00; Zn -0.47 -1.84 0.50; In -0.25 2.02 -0.32; Sn 2.06 -0.03 0.38; O 1.59 -1.95 0.27; O 1.86 1.80 -0.43; O -2.12 1.71 0.77; O -2.19 -1.05 1.46; In -0.63 -0.96 -2.67; In -1.32 0.58 2.57; O 0.28 2.02 2.17; O -0.62 -2.60 -1.34; O 1.38 0.07 -2.95", "imaginary_wavenumber_cm⁻¹": 136}, "end": {"metals_about_the_emptied_site": "In2SnZn"}, "end_over_the_start_eV": {"r²SCAN": -0.02, "HSE06": 0.04, "DD-PBE0": 0.05, "HISS": 0.14, "HSE06, relaxed": 0.06}, "barrier_eV": {"r²SCAN": 0.91, "HSE06": 0.94, "DD-PBE0": 0.95, "HISS": 1.07, "HSE06, relaxed": 0.94}, "barrier's_range_across_methods": {"eV": 0.16, "percent_of_their_mean": 16}, "zero-point_change_eV": -0.04, "rates": {"100 °C": {"prefactor_THz": 86.0, "log10_of_the_rate_per_second": {"r²SCAN": 1.7, "HSE06": 1.3, "DD-PBE0": 1.1, "HISS": -0.5, "HSE06, relaxed": 1.2}, "range_in_decades": 2.1}, "250 °C": {"prefactor_THz": 81.0, "log10_of_the_rate_per_second": {"r²SCAN": 5.2, "HSE06": 4.9, "DD-PBE0": 4.8, "HISS": 3.6, "HSE06, relaxed": 4.9}, "range_in_decades": 1.5}, "400 °C": {"prefactor_THz": 80.0, "log10_of_the_rate_per_second": {"r²SCAN": 7.1, "HSE06": 6.9, "DD-PBE0": 6.8, "HISS": 5.9, "HSE06, relaxed": 6.9}, "range_in_decades": 1.2}}}]}, {"charge": "0", "start": {"vacant_O_site_in_the_perfect_film": {"its_metals_(and_how_many_O_each_has)": "In at 2.07 Å (6 O), In at 2.07 Å (5 O), In at 2.09 Å (5 O)", "Bader_charge_e": -1.28, "electron's_potential_energy_over_the_mean_at_O_eV": 0.16}, "trapped_electrons": {"of_the_highest_filled_level": "In with 4 O has 21% (and gains 0.68 e), In with 5 O has 13% (and gains 0.40 e)", "closest_of_those_metals": "In–In at 2.91 Å, against 3.51 in the perfect film"}}, "search": "14 relaxations at neighbouring places, 17 NEBs and 22 saddles", "ionising": "It can give electrons to the conduction band. In r²SCAN the lowest such way found has its top 0.34 eV over the start. That is only an upper bound, and has no rate, since the band lies well over its true edge at this k-point. That way is lower than any hop that was found at this charge, so in r²SCAN it would probably ionise first.", "hops": [{"hop": "the vacancy moves", "saddles_on_the_way": 5, "film's_change": {"furthest_move": "O by 3.50 Å", "move_over_0.5_Å": "3 O", "bonds_broken": "3 In–O, 2 Sn–O and 1 Zn–O", "bonds_made": "4 In–O, 1 Sn–O and 4 Zn–O"}, "saddle": {"its_unstable_mode_moves_most": "O", "moving_O's_metals": "In at 2.00 Å (5 O), In at 2.17 Å (5 O)", "atoms_within_3.5_Å_of_the_moving_O_xyz": "O 0.00 0.00 0.00; In -0.89 -1.08 1.42; In 2.09 0.36 0.45; O -0.06 -2.10 -1.93; O 1.17 1.12 2.41; O -1.78 0.54 2.39; O -1.67 1.07 -2.36; O 2.26 1.77 -1.16; O 0.02 3.11 0.27; In 2.07 -1.86 -1.42; In -0.67 2.28 2.07; O 0.54 -2.09 2.60; Sn -0.94 -0.66 -3.19; In -3.11 1.09 -0.89; O -0.91 -3.24 0.63", "imaginary_wavenumber_cm⁻¹": 100}, "end": {"trapped_electrons": {"of_the_highest_filled_level": "In with 4 O has 21% (and gains 0.67 e), Sn with 5 O has 10% (and gains 0.40 e)", "closest_of_those_metals": "In–Sn at 2.89 Å, against 3.16 in the perfect film"}, "metals_about_the_emptied_site": "In2Sn"}, "end_over_the_start_eV": {"r²SCAN": 0.25, "HSE06": 0.29, "DD-PBE0": 0.3, "HISS": 0.41, "HSE06, relaxed": 0.29}, "barrier_eV": {"r²SCAN": 2.5, "HSE06": 2.69, "DD-PBE0": 2.74, "HISS": 3.14, "HSE06, relaxed": 2.7}, "barrier's_range_across_methods": {"eV": 0.64, "percent_of_their_mean": 23}, "zero-point_change_eV": -0.07, "rates": {"100 °C": {"prefactor_THz": 300.0, "log10_of_the_rate_per_second": {"HSE06": -21.8, "DD-PBE0": -22.6, "HISS": -28.0, "HSE06, relaxed": -22.0}, "range_in_decades": 6.1}, "250 °C": {"prefactor_THz": 250.0, "log10_of_the_rate_per_second": {"HSE06": -11.5, "DD-PBE0": -12.0, "HISS": -15.9, "HSE06, relaxed": -11.6}, "range_in_decades": 4.4}, "400 °C": {"prefactor_THz": 220.0, "log10_of_the_rate_per_second": {"HSE06": -5.8, "DD-PBE0": -6.2, "HISS": -9.2, "HSE06, relaxed": -5.9}, "range_in_decades": 3.4}}, "notes": ["At the saddle, in r²SCAN, the highest filled level lies over the conduction edge or within 0.3 eV of it, so in a larger cell the band may take its electrons."]}], "notes": ["The search went on past any minimum in which its electrons stayed on the same two metals, or in the same lone pair of a Sn, Sb or Ge, and counted that as its own site."]}], "note_on_the_runs": "A run of rough relaxations has up to four, with the time of all and the steps of the longest.", "run_times": ["rough r²SCAN relaxations of a search, in our DFT code, 8 runs (144 atoms): 120 to 665 s each on 4 vCPUs (AMD EPYC).", "rough r²SCAN bands, with their saddles and descents, in our DFT code, 37 runs (144 atoms): 203 to 4,415 s each on 4 vCPUs (AMD EPYC, AMD EPYC 9755, Intel Xeon).", "r²SCAN saddle search and single point, in our DFT code, 5 runs (144 atoms): 302 to 644 s each on 8 vCPUs (Intel Xeon).", "single points in HSE06, DD-PBE0, HISS, with the search for lower states, in our DFT code, 8 runs (144 atoms): 35 to 89 s each on one H100.", "HSE06 saddle search and single point, in our DFT code, 4 runs (144 atoms): 25 to 32 s each on one H100.", "r²SCAN relaxation and single point, in our DFT code, 4 runs (144 atoms): 118 to 349 s each on 8 vCPUs (AMD EPYC, Intel Xeon).", "HSE06 relaxation and single point, in our DFT code, 4 runs (144 atoms): 20 to 25 s each on one H100.", "the whole cell's rough r²SCAN force constants, by finite differences, in our DFT code, 6 runs (144 atoms): 2,073 to 7,840 s each on 16 vCPUs (AMD EPYC, Intel Xeon)."]}